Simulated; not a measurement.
{"reaction": "Rh(CH2CHCH2)(CO)2 + CH3CH2OH → Rh(CH3CH2O)(CO)2 + CH3CHCH2", "what": "Protolysis in the gas: the CH3CH2O of CH3CH2OH takes the place of CH2CHCH2 on Rh, and that leaves with its H.", "abbreviations": {"CH2CHCH2": "allyl"}, "about": "One reaction of two uncharged molecules in the gas. The first is a precursor for atomic layer or chemical vapour deposition, a fragment of one or the product of its earlier exchanges, and the other a co-reactant, etchant, by-product or radical that it may meet. Such reactions run where doses overlap, and are only analogues of those on a surface. The reaction was listed by rule, so the same pair may react faster in another way, and its molecules may never have been made. Each is taken as a monomer, though some, such as BH3 and many of Al's, dimerise. Formulas show which atoms are joined, and no multiple bonds.", "method": {"program": "PySCF 2.15.1, in Gaussian basis sets with density fitting. Elements beyond Kr have scalar-relativistic core potentials, and lighter ones no relativity.", "search": "The learned potential OrbMol-v2 searched each molecule's shapes, conformers and spins. It sought the path from random guesses with the bonds half made, and by drawing the free molecules together, and followed each saddle down on both sides. Isomers of one complex are taken to interconvert freely.", "structures": "The lowest few forms of each molecule and the lowest path's saddles were relaxed in ωB97X-D3(BJ), in def2-TZVP with def2-SVP on C and H. So were that path's intermediates, and the reactants' complex and the deepest one where the potential binds them by over 34 kJ/mol, in one whole spin. That functional also gave the harmonic vibrations (by finite differences), the dipoles, the Mayer bond orders and the Hirshfeld charges, whose free atoms are spherical, spin-restricted Hartree–Fock ones.", "energies": "Single points on those structures in def2-TZVPD, with no counterpoise correction. ωB97M-V is the main method, and each molecule has the spin that is lowest in it. Open shells are unrestricted, and so is a singlet saddle, pair's complex or molecule with a partly filled d shell, where ωB97X-D3(BJ) finds that lower. Those states were tested for stability only in that functional, from which the others start. The d⁰ molecules of Cr, Ru and Os were tested too, unless a doubt says otherwise, but are taken as open shells only where all four functionals prefer that by 8 kJ/mol or more, since exact exchange favours it. Other singlet molecules are restricted and untested. r²SCAN has no exact exchange, and usually puts barriers too low. Spin–orbit coupling is left out, but for the levels of free O, OH and halogen atoms, which are from separate first-order PBE0 runs in our DFT code.", "CCSD(T)": "On restricted Hartree–Fock orbitals with a frozen core, in def2-TZVPP, plus MP2's change on going to def2-QZVPP. It isn't extrapolated to a complete basis. Transition metals' outer s and p shells, and the d shells of Ga to Br and In to I, are correlated in these valence bases with no counterpoise correction, which overbinds their saddles and complexes (by up to 26 kJ/mol, or 39%, in a few tests in MP2).", "thermal_terms": "Ideal gases at 1 bar, of rigid rotors with unscaled harmonic vibrations, each in one conformer. The entropy of modes under about 100 cm⁻¹ is damped by Grimme's formula. All the methods share these terms.", "rates": "Transition-state theory from the free reactants over each saddle, with Eckart's tunnelling. That is in series with their meeting, as hard spheres 5 Å across, and with the products' parting, by detailed balance with such a meeting (or for a single product, with its falling apart at kT/h). They're forward rates, in the limit of high pressure, with any complex in a steady state. An error of 10 kJ/mol changes one eightfold at 300 °C. The shared entropies' error can be tenfold too, and isn't in the spread."}, "known_errors": ["Against measurements on small molecules, ωB97M-V missed three of our five marks. Its reaction enthalpies are off by 7 kJ/mol on average (8%) in 27 cases with no transition metal, which passed, and by 20 (24%) in 14 with one, which missed. Its 16 rates of abstraction are off threefold on average, which passed. Its 12 other rates are off twentyfold, and their changes between like cases by 106%, which missed. The worst are its only two of transition metals: Ti(NMe2)4 with NH3 is ten million times too slow, for no known reason, and Fe(CO)4 with H2, which changes spin, 20,000 times too fast. Its 20 activation energies are off by 7 kJ/mol (42%), which missed. In that order CCSD(T), which lacks that Ti case, is off by 6%, 16%, elevenfold, eightfold and 21%. Four more cases have no calculated rate. Nearly all the rates are of silanes and germanes, and none is of Mo, W, Ru, Rh or Ir, nor of an exchange between centres, a silylation, an addition to an oxo or a transfer of O.", "In 47 random cases with a rate, most of them small, a separate search from other random starts gave one over ten times higher in 1 (2%), by 300,000 times, and over ten times lower in 2.", "DFT refines only the potential's lowest saddle for a stage, unless that fails. "], "molecules": {"Rh(CH2CHCH2)(CO)2": {"spin": "singlet", "reacting_bonds": ["Rh–C 2.17 Å, order 0.55; summed over that group's 3 donor atoms, 1.51"], "charges_e": ["Rh +0.16"], "dipole_D": 2.03, "symmetry_number": 1}, "CH3CH2OH": {"spin": "singlet", "reacting_bonds": ["H–O 0.96 Å, order 0.98"], "dipole_D": 1.66, "symmetry_number": 1}, "Rh(CH3CH2O)(CO)2": {"spin": "singlet", "reacting_bonds": ["Rh–O 1.98 Å, order 0.58"], "charges_e": ["Rh +0.21"], "dipole_D": 2.23, "symmetry_number": 1}, "CH3CHCH2": {"spin": "singlet", "reacting_bonds": ["H–C 1.10 Å, order 0.96"], "dipole_D": 0.39, "symmetry_number": 1}}, "reaction_enthalpy_at_298_K_kJ_mol": {"ωB97M-V": 80.5, "PW6B95-D3(BJ)": 78.0, "PBE0-D3(BJ)": 81.3, "r²SCAN-D4": 69.9, "CCSD(T)": 81.4, "range": "11.5 kJ/mol, 15% of their mean size", "signs": "agree"}, "of_which_zero_point_kJ_mol": -6.1, "reaction_entropy_at_298_K_J_mol_K": 11.8, "ωB97M-V_reaction_free_energy_at_1_bar_kJ_mol": {"100 °C": 76.2, "200 °C": 75.2, "300 °C": 74.3, "400 °C": 73.4}, "paths": [{"whole_spin": "singlet", "tries": 264, "path": "The lowest found. A lower one may exist.", "stages": [{"saddle_between": "the reactants' complex and the products' complex, by descents on the potential, whose saddle is like this one", "imaginary_mode_cm-1": "1180i", "enthalpy_over_the_free_reactants_at_298_K_kJ_mol": {"ωB97M-V": 58.6, "PW6B95-D3(BJ)": 59.1, "PBE0-D3(BJ)": 43.8, "r²SCAN-D4": 25.0, "range": "34.1 kJ/mol, 73% of their mean size", "signs": "agree"}, "of_which_zero_point_kJ_mol": -7.1, "entropy_at_298_K_J_mol_K": -175.2, "parting": ["Rh–C 2.26 Å, order 0.47; summed over that group's 3 donor atoms, 0.65", "H–O 1.27 Å, order 0.35"], "forming": ["Rh–O 2.03 Å, order 0.40", "H–C 1.32 Å, order 0.59"], "charge_on_the_first_reactants_atoms_e": 0.07, "structure_Å": "Rh 0.00 0.00 0.00; C 3.08 -1.25 1.01; H 3.77 -0.41 0.89; H 3.45 -2.07 1.63; C 2.29 -1.59 -0.11; H 1.88 -2.60 -0.14; C 1.85 -0.70 -1.10; H 1.50 -1.15 -2.04; H 2.40 0.25 -1.22; C -0.77 -0.05 -1.67; O -1.24 -0.08 -2.72; C -1.55 0.69 0.79; O -2.50 1.11 1.26; C 1.31 2.34 2.25; H 1.27 3.10 3.05; H 0.63 2.66 1.44; H 2.34 2.32 1.84; C 0.91 0.98 2.78; H 1.59 0.68 3.60; H -0.11 1.01 3.21; O 0.97 -0.03 1.79; H 2.07 -0.65 1.62"}], "lowest_complexes_found": [{"what": "the products' complex", "enthalpy_over_the_free_reactants_at_298_K_kJ_mol": {"ωB97M-V": 4.4, "PW6B95-D3(BJ)": 7.7, "PBE0-D3(BJ)": 5.7, "r²SCAN-D4": -13.7, "range": "21.4 kJ/mol, of values near zero", "signs": "differ"}, "entropy_at_298_K_J_mol_K": -157.2, "parting": ["Rh–C 2.29 Å, order 0.41; summed over that group's 3 donor atoms, 0.81", "H–O 4.27 Å, order 0.00"], "forming": ["Rh–O 1.96 Å, order 0.59", "H–C 1.10 Å, order 0.96"], "charge_on_the_first_reactants_atoms_e": 0.28}]}], "rates": {"°C": [100, 200, 300, 400], "log10_rate_constant_cm3_per_molecule_and_s": {"ωB97M-V": [-23.9, -22.0, -20.8, -19.9], "PW6B95-D3(BJ)": [-23.9, -22.1, -20.9, -20.0], "PBE0-D3(BJ)": [-21.8, -20.4, -19.5, -18.8], "r²SCAN-D4": [-19.3, -18.3, -17.7, -17.3], "range": [4.6, 3.8, 3.2, 2.7]}, "ωB97M-V_log10_chance_per_collision": [-14.4, -12.6, -11.5, -10.6], "ωB97M-V_limited_at_300_°C_by": "a saddle", "ωB97M-V_tunnelling_factor_at_the_highest_saddle": [1.0, 1.0, 1.0, 1.0]}, "run_times": ["search over shapes, conformers and spins, with the learned potential OrbMol-v2, 4 runs (9 to 13 atoms): 20 to 55 s each on 4 vCPUs (AMD EPYC, Intel Xeon).", "ωB97X-D3(BJ) relaxations and vibrations, and single points in four functionals, in PySCF, 2 runs (13 atoms): 844 to 984 s each on 8 vCPUs (AMD EPYC, Intel Xeon).", "ωB97X-D3(BJ) relaxations and vibrations, and single points in four functionals, in PySCF, 2 runs (9 atoms): 112 to 117 s each on 4 vCPUs (AMD EPYC, Intel Xeon).", "search for a reaction's path, with the learned potential OrbMol-v2, 3 runs (22 atoms): 583 to 1,023 s each on 16 vCPUs (AMD EPYC, Intel Xeon).", "ωB97X-D3(BJ) saddle search and vibrations, and single points in four functionals, in PySCF (22 atoms): 3,365 s on 8 vCPUs (Intel Xeon).", "ωB97X-D3(BJ) relaxation of a complex, its vibrations, and single points in four functionals, in PySCF (22 atoms): 2,733 s on 8 vCPUs (AMD EPYC).", "CCSD(T) in a triple-zeta basis, and MP2 in that and a quadruple-zeta one, in PySCF, 2 runs (13 atoms): 2,525 to 2,794 s each on 16 vCPUs (AMD EPYC).", "CCSD(T) in a triple-zeta basis, and MP2 in that and a quadruple-zeta one, in PySCF, 2 runs (9 atoms): 73 to 78 s each on 4 vCPUs (Intel Xeon)."]}